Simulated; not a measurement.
{"subject": "Diffusion of the N vacancy along the Σ11 (113)[1-10] symmetric tilt boundary of TiN (rock salt)", "series": ["Vacancies, alone or with a guest, diffusing along the Σ11 (113)[1-10] symmetric tilt boundary of TiN (rock salt), in which the moving element changes", "Diffusion of the N vacancy along grain boundaries of TiN (rock salt), in which the boundary changes"], "method": "Plane-wave PAW r²SCAN, at a cutoff of 510 eV, with no spin–orbit coupling, zero-point energy, tunnelling or entropy. The periodic cell has 200 sites and one defect, 9.0 Å from its images. Its size is fixed, as are the atoms at its second boundary, 13.8 Å away. The perfect crystal's cell has 128 sites, and meshes that are about as dense. A learned potential proposed the defect's forms and the hops between them, some of several atoms at once, within about 4.5 Å of the boundary. An optimiser of ours then relaxed on r²SCAN's forces the forms that might be lowest, and the forms and saddles of the lowest routes, aiming at 0.03 eV/Å, on 6 k-points and with a Gaussian smearing of 0.25 eV. Those runs had no spin. Hops in which atoms pass from site to site in a ring round the cell were left out. Each relaxed hop was traced from end to end, in steps that move no atom by more than about 1 Å, so a short one may have no points but its ends and its top. No frequencies were calculated. Each energy is a single point on 27 k-points, with a search for lower electronic states, extrapolated from a smearing of 0.15 eV. There the program solves a few k-points and interpolates to the rest, and the search's trials take a coarser mesh. The other methods are such single points on r²SCAN's deciding structures, on 27 k-points, scaled to their own volume of TiN: PBEsol (480 eV, lengths × 0.9931) and RPBE (480 eV, lengths × 1.01). Lengths, charges and moments are r²SCAN's. A route is a chain of hops that carries the defect on without end, at least partly along the named direction, and its migration barrier is its highest point over that defect's lowest form. Of the host's atoms only N was sent from site to site, so forms and routes with antisites weren't sought, though any that turned up count. They could raise or lower the barrier. The clean boundary has the crystal's composition, and a strongly bound defect may mean that a real one doesn't. Each migration barrier counts from the lowest state in its own cell, so where the boundary binds the mover it can have a higher one than the crystal and still carry more.", "known_errors": "In random cases without a gap, a second search, twice as hard and on another potential, changed the easiest direction's value by 0.03 eV on average (2% of the mean value), and by over 0.1 eV in 4 of 32, and the other direction's by 0.02 eV on average (1% of the mean value), and by over 0.1 eV in 3 of 32. In tests, mostly of metals' grain boundaries, a new search in a cell of about twice the area changed the easiest direction's value by 0.15 eV on average (8% of the mean value), and by over 0.1 eV in 7 of 12, and the other direction's by 0.13 eV on average (6% of the mean value), and by over 0.1 eV in 3 of 11. One ordered boundary or interface at 0 K isn't a real one, which is more disordered and has many routes.", "lab_check": "Too few measurements could be compared to pass or fail our migration barriers in conducting compounds. The mean error of r²SCAN was 1.56 eV for 3 loosely measured activation energies of guests in films of TiN (205% of their size, with all of ours too high). Such measurements disagree widely, and a film may have open gaps between its grains.", "clean_boundary": {"method": "r²SCAN", "crystal": "rock salt", "sigma": 11, "disorientation_deg": 50.48, "energy_J_m2": 2.696, "excess_volume_A": 1.03, "roomiest_hole_radius_A": 2.31, "roomiest_hole_radius_in_the_bulk_A": 1.83, "repeat_in_coincidence_cells": 1, "found_by": "A search of 621 trials on interatomic potentials, ranked by the learned PET-MAD, varied the grains' slide, the boundary's number of atoms and its repeat, at the crystal's composition. r²SCAN relaxed the lowest candidates, and this is the lowest of those that ended soundly, or the simplest that ties with it."}, "in_the_perfect_crystal": [{"defect": "the N vacancy", "searched": {"PET-MAD": {"starts": 5, "forms": 3, "paths": 4}, "r²SCAN": {"forms": 2, "paths": 1}}, "forms": [{"form": "A", "emptiest_N_site_before_it_was_emptied": {"neighbours_A": {"Ti": [2.12, 2.12, 2.12, 2.12, 2.12, 2.12]}, "next_atom_beyond_those_A": 2.99, "Voronoi_volume_A3": 9.5}, "nearest_atom_to_that_site_now_A": 2.19, "over_the_lowest_form_eV": {"r²SCAN": 0.0}}, {"form": "B", "emptiest_N_site_before_it_was_emptied": {"neighbours_A": {"Ti": [2.12, 2.12, 2.12, 2.12, 2.12, 2.12]}, "next_atom_beyond_those_A": 2.99, "Voronoi_volume_A3": 9.5}, "nearest_atom_to_that_site_now_A": 2.13, "over_the_lowest_form_eV": {"r²SCAN": 7.37}}], "main_hops": [{"hop": 1, "between_forms": ["A", "A"], "atoms_that_move_A": [["N", 2.97]], "N_at_the_top": {"neighbours_A": {"Ti": [1.82, 1.82, 2.07, 2.1]}, "next_atom_beyond_those_A": 2.39, "Voronoi_volume_A3": 10.5, "Bader_charge_e": -1.61}, "top_over_its_two_ends_eV": {"r²SCAN": [3.78, 3.78]}, "top_over_the_lowest_form_eV": {"r²SCAN": 3.78}}], "lowest_route_in_any_direction": {"hops_in_a_repeat": 1, "repeat_A": 3.0, "highest_hop": 1, "migration_barrier_eV": {"r²SCAN": 3.78, "PBEsol": 3.71, "RPBE": 3.33}}}], "at_the_boundary": [{"defect": "the N vacancy", "searched": {"PET-MAD": {"starts": 30, "forms": 15, "paths": 124}, "r²SCAN": {"forms": 9, "paths": 4, "further_tops_looked_at": 3}}, "forms": [{"form": "A", "emptiest_N_site_before_it_was_emptied": {"height_A": 0.85, "neighbours_A": {"Ti": [1.88, 2.03, 2.05, 2.05]}, "next_atom_beyond_those_A": 2.84, "Voronoi_volume_A3": 12.9}, "nearest_atom_to_that_site_now_A": 1.91, "over_the_lowest_form_eV": {"r²SCAN": 0.0}}, {"form": "B", "emptiest_N_site_before_it_was_emptied": {"height_A": 2.03, "neighbours_A": {"Ti": [2.06, 2.06, 2.07, 2.07, 2.14]}, "next_atom_beyond_those_A": 2.84, "Voronoi_volume_A3": 12.1}, "nearest_atom_to_that_site_now_A": 2.17, "over_the_lowest_form_eV": {"r²SCAN": 0.03}}, {"form": "C", "emptiest_N_site_before_it_was_emptied": {"height_A": 4.12, "neighbours_A": {"Ti": [2.01, 2.12, 2.13, 2.13, 2.15, 2.15]}, "next_atom_beyond_those_A": 2.99, "Voronoi_volume_A3": 9.4}, "nearest_atom_to_that_site_now_A": 2.17, "over_the_lowest_form_eV": {"r²SCAN": 0.07}}, {"form": "D", "emptiest_N_site_before_it_was_emptied": {"height_A": 3.27, "neighbours_A": {"Ti": [1.97, 2.1, 2.14, 2.14, 2.17, 2.17]}, "next_atom_beyond_those_A": 2.87, "Voronoi_volume_A3": 9.5}, "nearest_atom_to_that_site_now_A": 2.19, "over_the_lowest_form_eV": {"r²SCAN": 0.12}}, {"form": "E", "emptiest_N_site_before_it_was_emptied": {"height_A": 2.82, "neighbours_A": {"Ti": [2.08, 2.11, 2.11, 2.11, 2.12, 2.12]}, "next_atom_beyond_those_A": 2.96, "Voronoi_volume_A3": 9.4}, "nearest_atom_to_that_site_now_A": 2.1, "over_the_lowest_form_eV": {"r²SCAN": 0.27}}, {"form": "F", "emptiest_N_site_before_it_was_emptied": {"height_A": 1.52, "neighbours_A": {"Ti": [2.02, 2.02, 2.1, 2.1, 2.22]}, "next_atom_beyond_those_A": 2.96, "Voronoi_volume_A3": 12.2}, "nearest_atom_to_that_site_now_A": 2.11, "over_the_lowest_form_eV": {"r²SCAN": 0.71}}, {"form": "G", "emptiest_N_site_before_it_was_emptied": {"height_A": 0.85, "neighbours_A": {"Ti": [1.88, 2.03, 2.05, 2.05]}, "next_atom_beyond_those_A": 2.84, "Voronoi_volume_A3": 12.9}, "nearest_atom_to_that_site_now_A": 1.82, "host_atoms_well_off_their_sites": 1, "over_the_lowest_form_eV": {"r²SCAN": 1.61}}, {"form": "H", "emptiest_N_site_before_it_was_emptied": {"height_A": 2.03, "neighbours_A": {"Ti": [2.06, 2.06, 2.07, 2.07, 2.14]}, "next_atom_beyond_those_A": 2.84, "Voronoi_volume_A3": 12.1}, "nearest_atom_to_that_site_now_A": 2.11, "host_atoms_well_off_their_sites": 1, "over_the_lowest_form_eV": {"r²SCAN": 1.75}}], "main_hops": [{"hop": 1, "between_forms": ["A", "A"], "atoms_that_move_A": [["N", 2.98]], "N_at_the_top": {"height_A": 0.38, "neighbours_A": {"Ti": [1.87, 1.92, 2.22]}, "next_atom_beyond_those_A": 2.65, "Voronoi_volume_A3": 14.5, "Bader_charge_e": -1.68}, "top_over_its_two_ends_eV": {"r²SCAN": [0.96, 0.96]}, "top_over_the_lowest_form_eV": {"r²SCAN": 0.96}}, {"hop": 2, "between_forms": ["H", "B"], "atoms_that_move_A": [["N", 1.56]], "N_at_the_top": {"height_A": 0.51, "neighbours_A": {"Ti": [1.89, 2.06, 2.07]}, "next_atom_beyond_those_A": 2.7, "Voronoi_volume_A3": 14.8, "Bader_charge_e": -1.63}, "top_over_its_two_ends_eV": {"r²SCAN": [0.03, 1.75]}, "top_over_the_lowest_form_eV": {"r²SCAN": 1.78}}, {"hop": 3, "between_forms": ["B", "A"], "atoms_that_move_A": [["N", 2.65]], "N_at_the_top": {"height_A": 0.99, "neighbours_A": {"Ti": [1.85, 1.85]}, "next_atom_beyond_those_A": 2.58, "Voronoi_volume_A3": 15.0, "Bader_charge_e": -1.66}, "top_over_its_two_ends_eV": {"r²SCAN": [2.09, 2.12]}, "top_over_the_lowest_form_eV": {"r²SCAN": 2.12}}, {"hop": 4, "between_forms": ["A", "H"], "atoms_that_move_A": [["N", 2.19]], "N_at_the_top": {"height_A": 0.92, "neighbours_A": {"Ti": [1.91, 2.01]}, "next_atom_beyond_those_A": 2.64, "Voronoi_volume_A3": 15.4, "Bader_charge_e": -1.57}, "top_over_its_two_ends_eV": {"r²SCAN": [2.46, 0.71]}, "top_over_the_lowest_form_eV": {"r²SCAN": 2.46}}], "lowest_route_along_[1-10]": {"hops_in_a_repeat": 1, "repeat_A": {"[1-10]": 2.99, "[33-2]": 0.0}, "highest_hop": 1, "migration_barrier_eV": {"r²SCAN": 0.96, "PBEsol": 0.77, "RPBE": 0.78}}, "lowest_route_along_[33-2]": {"hops_in_a_repeat": 3, "repeat_A": {"[1-10]": 1.5, "[33-2]": 4.96}, "highest_hop": 4, "migration_barrier_eV": {"r²SCAN": 2.46, "PBEsol": 2.39, "RPBE": 2.37}}}], "result": {"in the perfect crystal": {"migration_barrier_eV": {"r²SCAN": 3.78, "PBEsol": 3.71, "RPBE": 3.33}}, "along [1-10]": {"migration_barrier_eV": {"r²SCAN": 0.96, "PBEsol": 0.77, "RPBE": 0.78}}, "along [33-2]": {"migration_barrier_eV": {"r²SCAN": 2.46, "PBEsol": 2.39, "RPBE": 2.37}}, "segregation_energy_eV_negative_if_bound": {"r²SCAN": 0.1, "PBEsol": 0.07, "RPBE": 0.24}, "easiest_top_over_the_lowest_state_in_the_perfect_crystal_eV": {"r²SCAN": 1.06, "PBEsol": 0.84, "RPBE": 1.02}, "easiest_direction_less_the_perfect_crystal_eV": {"r²SCAN": -2.82, "PBEsol": -2.94, "RPBE": -2.55}, "agreement": "The methods agree on the sign. In r²SCAN, PBEsol and RPBE the migration barrier is lower along the boundary. They span 0.39 eV, or 13% of the largest.", "with_the_segregation_energy_counted": {"about": "That difference plus the segregation energy is the change in the activation energy of the flux that this defect carries, while it's dilute and in equilibrium with the perfect crystal. A strongly bound one soon fills its sites, and then gains less. Another defect may carry more.", "easiest_direction_less_the_perfect_crystal_eV": {"r²SCAN": -2.72, "PBEsol": -2.87, "RPBE": -2.3}, "agreement": "The methods agree on the sign. In r²SCAN, PBEsol and RPBE that flux has a lower activation energy along the boundary. They span 0.57 eV, or 20% of the largest."}, "log10_rates": {"about": "The common logarithm of (kT/h) exp(−E/kT), per second, with that migration barrier as E. The prefactor is assumed, and entropies and correlation are left out, so it may be off by a few powers of ten. It's for a defect that is already there.", "at_100_C": {"easiest direction": {"r²SCAN": -0.1, "PBEsol": 2.5, "RPBE": 2.4, "spread": 2.6}, "perfect crystal": {"r²SCAN": -38.2, "PBEsol": -37.2, "RPBE": -32.1, "spread": 6.1}}, "at_400_C": {"easiest direction": {"r²SCAN": 6.0, "PBEsol": 7.4, "RPBE": 7.3, "spread": 1.4}, "perfect crystal": {"r²SCAN": -15.2, "PBEsol": -14.6, "RPBE": -11.8, "spread": 3.4}}}}, "structures": {"of": "the N vacancy, at the boundary, relaxed in r²SCAN", "cell_A": [[7.4815, -4.9627, 0.0], [7.4815, 4.9627, 0.0], [0.0, 0.0, 27.5795]], "boundary_at_z_A": 13.79, "symbols": "Ti Ti Ti Ti Ti Ti Ti Ti Ti Ti N N N N N N N N N N Ti Ti Ti Ti Ti Ti Ti Ti Ti Ti Ti Ti Ti Ti Ti Ti Ti Ti Ti Ti Ti Ti Ti Ti Ti Ti Ti Ti Ti Ti Ti Ti Ti Ti Ti Ti Ti Ti Ti Ti Ti Ti Ti Ti Ti Ti Ti Ti Ti Ti Ti Ti Ti Ti Ti Ti Ti Ti Ti Ti Ti Ti Ti Ti Ti Ti Ti Ti Ti Ti Ti Ti Ti Ti Ti Ti Ti Ti Ti Ti Ti Ti Ti Ti Ti Ti Ti Ti Ti Ti N N N N N N N N N N N N N N N N N N N N N N N N N N N N N N N N N N N N N N N N N N N N N N N N N N N N N N N N N N N N N N N N N N N N N N N N N N N N N N N N N N N N N N N N N", "lowest_form_A": [[2.24, 3.29, 1.51], [0.75, 2.26, 26.55], [5.24, 3.29, 1.51], [3.74, 2.26, 26.55], [8.23, 3.29, 1.51], [6.73, 2.26, 26.55], [11.22, 3.29, 1.51], [9.73, 2.26, 26.55], [14.22, 3.29, 1.51], [12.72, 2.26, 26.55], [0.75, 2.04, 0.84], [2.24, 3.51, 26.06], [3.74, 2.04, 0.84], [5.24, 3.51, 26.06], [6.73, 2.04, 0.84], [8.23, 3.51, 26.06], [9.73, 2.04, 0.84], [11.22, 3.51, 26.06], [12.72, 2.04, 0.84], [14.22, 3.51, 26.06], [0.75, 0.98, 2.57], [3.74, 3.74, 3.98], [2.24, 1.48, 5.17], [2.25, 4.18, 6.47], [0.75, 1.93, 7.77], [3.74, 4.61, 9.06], [2.25, 2.43, 10.29], [0.75, 0.2, 11.52], [3.74, 2.68, 12.74], [2.21, 1.64, 15.27], [3.74, 4.04, 16.45], [0.76, 1.23, 17.75], [2.24, 3.47, 18.95], [2.24, 0.78, 20.24], [3.74, 3.03, 21.54], [0.75, 0.35, 22.82], [2.25, 2.52, 24.07], [3.74, 4.77, 25.29], [3.74, 0.98, 2.56], [6.73, 3.74, 3.97], [5.24, 1.48, 5.17], [5.24, 4.18, 6.47], [3.74, 1.93, 7.76], [6.73, 4.62, 9.05], [5.23, 2.43, 10.29], [3.74, 0.18, 11.51], [6.72, 2.72, 12.78], [5.28, 1.64, 15.27], [6.74, 3.98, 16.35], [3.74, 1.23, 17.73], [5.24, 3.47, 18.95], [5.24, 0.78, 20.24], [6.74, 3.03, 21.54], [3.74, 0.35, 22.82], [5.24, 2.52, 24.07], [6.73, 4.77, 25.29], [6.73, 0.98, 2.57], [9.73, 3.74, 3.98], [8.23, 1.48, 5.17], [8.23, 4.18, 6.47], [6.73, 1.93, 7.77], [9.72, 4.61, 9.05], [8.23, 2.44, 10.29], [6.73, 0.2, 11.52], [9.73, 2.71, 12.76], [8.23, 1.66, 15.29], [9.74, 3.98, 16.34], [6.72, 1.23, 17.75], [8.23, 3.48, 18.95], [8.23, 0.78, 20.25], [9.73, 3.03, 21.54], [6.73, 0.35, 22.82], [8.23, 2.52, 24.07], [9.73, 4.77, 25.29], [9.72, 0.98, 2.57], [12.72, 3.74, 3.98], [11.22, 1.48, 5.17], [11.22, 4.18, 6.47], [9.73, 1.93, 7.76], [12.72, 4.61, 9.05], [11.22, 2.43, 10.29], [9.73, 0.18, 11.53], [12.72, 2.71, 12.76], [11.22, 1.67, 15.28], [12.71, 3.99, 16.34], [9.72, 1.22, 17.75], [11.22, 3.48, 18.95], [11.22, 0.77, 20.23], [12.72, 3.03, 21.54], [9.73, 0.35, 22.83], [11.22, 2.52, 24.07], [12.72, 4.77, 25.29], [12.72, 0.98, 2.57], [15.71, 3.74, 3.97], [14.22, 1.48, 5.17], [14.22, 4.18, 6.47], [12.72, 1.93, 7.76], [15.72, 4.62, 9.05], [14.22, 2.44, 10.29], [12.72, 0.18, 11.53], [15.73, 2.72, 12.78], [14.21, 1.66, 15.29], [15.71, 3.98, 16.35], [12.73, 1.22, 17.75], [14.22, 3.48, 18.95], [14.21, 0.78, 20.25], [15.71, 3.03, 21.54], [12.72, 0.35, 22.83], [14.22, 2.52, 24.07], [15.71, 4.77, 25.29], [3.74, 4.62, 2.03], [2.24, 2.38, 3.27], [0.75, 0.13, 4.56], [3.74, 2.82, 5.86], [2.24, 0.57, 7.11], [2.25, 3.29, 8.38], [0.75, 1.03, 9.68], [3.74, 3.74, 10.99], [2.25, 1.45, 12.3], [0.76, 0.34, 15.8], [2.25, 2.58, 17.03], [3.74, 4.83, 18.33], [0.75, 2.14, 19.64], [2.24, 4.39, 20.89], [2.25, 1.67, 22.16], [3.74, 3.93, 23.46], [0.75, 1.21, 24.75], [6.73, 4.62, 2.03], [5.24, 2.38, 3.27], [3.74, 0.13, 4.56], [6.73, 2.82, 5.86], [5.24, 0.57, 7.11], [5.24, 3.29, 8.38], [3.74, 1.02, 9.68], [6.74, 3.75, 10.97], [5.24, 1.44, 12.3], [6.73, 2.92, 14.64], [3.74, 0.35, 15.78], [5.23, 2.58, 17.03], [6.74, 4.84, 18.34], [3.74, 2.14, 19.64], [5.24, 4.39, 20.89], [5.24, 1.67, 22.16], [6.73, 3.93, 23.46], [3.74, 1.21, 24.75], [9.73, 4.62, 2.03], [8.23, 2.38, 3.27], [6.73, 0.13, 4.56], [9.72, 2.82, 5.86], [8.23, 0.57, 7.11], [8.23, 3.29, 8.38], [6.74, 1.03, 9.68], [9.73, 3.75, 10.97], [8.23, 1.45, 12.27], [9.73, 2.91, 14.63], [6.72, 0.34, 15.8], [8.23, 2.58, 17.05], [9.73, 4.84, 18.33], [6.74, 2.14, 19.64], [8.23, 4.39, 20.89], [8.23, 1.67, 22.16], [9.72, 3.93, 23.46], [6.73, 1.21, 24.75], [12.72, 4.62, 2.03], [11.22, 2.38, 3.27], [9.73, 0.13, 4.56], [12.72, 2.82, 5.86], [11.22, 0.57, 7.12], [11.22, 3.29, 8.38], [9.73, 1.02, 9.68], [12.72, 3.75, 10.97], [11.22, 1.45, 12.28], [12.72, 2.91, 14.63], [9.73, 0.32, 15.8], [11.22, 2.57, 17.05], [12.72, 4.84, 18.33], [9.73, 2.14, 19.64], [11.22, 4.39, 20.89], [11.22, 1.67, 22.15], [12.72, 3.93, 23.46], [9.73, 1.21, 24.75], [15.71, 4.62, 2.03], [14.22, 2.38, 3.27], [12.72, 0.13, 4.56], [15.71, 2.82, 5.86], [14.22, 0.57, 7.11], [14.22, 3.29, 8.38], [12.72, 1.02, 9.68], [15.71, 3.75, 10.97], [14.22, 1.45, 12.27], [15.72, 2.92, 14.64], [12.71, 0.32, 15.8], [14.22, 2.58, 17.05], [15.71, 4.84, 18.34], [12.72, 2.14, 19.64], [14.21, 4.39, 20.89], [14.22, 1.67, 22.16], [15.71, 3.93, 23.46], [12.72, 1.21, 24.75]], "top_of_the_easiest_route_A": [[2.24, 3.29, 1.51], [0.75, 2.26, 26.55], [5.24, 3.29, 1.51], [3.74, 2.26, 26.55], [8.23, 3.29, 1.51], [6.73, 2.26, 26.55], [11.22, 3.29, 1.51], [9.73, 2.26, 26.55], [14.22, 3.29, 1.51], [12.72, 2.26, 26.55], [0.75, 2.04, 0.84], [2.24, 3.51, 26.06], [3.74, 2.04, 0.84], [5.24, 3.51, 26.06], [6.73, 2.04, 0.84], [8.23, 3.51, 26.06], [9.73, 2.04, 0.84], [11.22, 3.51, 26.06], [12.72, 2.04, 0.84], [14.22, 3.51, 26.06], [0.74, 0.98, 2.56], [3.73, 3.74, 3.98], [2.23, 1.48, 5.17], [2.23, 4.18, 6.47], [0.72, 1.92, 7.76], [3.71, 4.6, 9.06], [2.22, 2.43, 10.28], [0.7, 0.19, 11.5], [3.59, 2.7, 12.82], [2.29, 1.66, 15.31], [3.78, 4.07, 16.48], [0.78, 1.25, 17.74], [2.27, 3.47, 18.96], [2.27, 0.79, 20.24], [3.76, 3.04, 21.54], [0.76, 0.35, 22.82], [2.25, 2.52, 24.07], [3.74, 4.77, 25.29], [3.73, 0.98, 2.56], [6.72, 3.74, 3.98], [5.22, 1.48, 5.17], [5.22, 4.18, 6.47], [3.72, 1.92, 7.76], [6.7, 4.6, 9.05], [5.18, 2.43, 10.31], [3.72, 0.19, 11.51], [6.66, 2.71, 12.78], [5.32, 1.64, 15.27], [6.77, 3.98, 16.36], [3.78, 1.24, 17.75], [5.27, 3.48, 18.95], [5.26, 0.79, 20.25], [6.75, 3.04, 21.55], [3.75, 0.35, 22.82], [5.24, 2.52, 24.07], [6.74, 4.77, 25.29], [6.73, 0.98, 2.57], [9.72, 3.74, 3.98], [8.22, 1.48, 5.17], [8.21, 4.18, 6.47], [6.71, 1.93, 7.77], [9.7, 4.6, 9.04], [8.19, 2.43, 10.29], [6.69, 0.19, 11.53], [9.7, 2.71, 12.75], [8.27, 1.7, 15.29], [9.75, 4.02, 16.35], [6.74, 1.24, 17.74], [8.25, 3.5, 18.95], [8.25, 0.78, 20.23], [9.74, 3.04, 21.54], [6.75, 0.36, 22.83], [8.24, 2.52, 24.07], [9.73, 4.77, 25.29], [9.72, 0.97, 2.57], [12.71, 3.74, 3.98], [11.21, 1.48, 5.17], [11.2, 4.18, 6.47], [9.7, 1.92, 7.77], [12.7, 4.61, 9.05], [11.2, 2.42, 10.29], [9.69, 0.2, 11.5], [12.73, 2.7, 12.76], [11.22, 1.7, 15.29], [12.76, 3.99, 16.35], [9.75, 1.26, 17.75], [11.25, 3.5, 18.95], [11.24, 0.78, 20.23], [12.74, 3.04, 21.54], [9.74, 0.36, 22.83], [11.23, 2.52, 24.07], [12.72, 4.77, 25.29], [12.71, 0.98, 2.57], [15.7, 3.74, 3.97], [14.2, 1.48, 5.17], [14.2, 4.18, 6.47], [12.7, 1.92, 7.76], [15.69, 4.61, 9.05], [14.19, 2.42, 10.29], [12.68, 0.18, 11.54], [15.73, 2.71, 12.73], [14.13, 1.59, 15.29], [15.79, 4.06, 16.42], [12.77, 1.24, 17.75], [14.24, 3.48, 18.93], [14.24, 0.79, 20.25], [15.73, 3.04, 21.54], [12.73, 0.35, 22.83], [14.22, 2.52, 24.07], [15.72, 4.77, 25.29], [3.74, 4.62, 2.03], [2.24, 2.38, 3.27], [0.74, 0.12, 4.56], [3.72, 2.82, 5.86], [2.22, 0.57, 7.11], [2.22, 3.28, 8.37], [0.72, 1.01, 9.67], [3.69, 3.73, 11.03], [2.21, 1.41, 12.15], [0.79, 0.38, 15.78], [2.28, 2.6, 17.05], [3.77, 4.85, 18.34], [0.77, 2.15, 19.64], [2.26, 4.4, 20.89], [2.26, 1.68, 22.16], [3.75, 3.94, 23.46], [0.75, 1.21, 24.75], [6.73, 4.62, 2.03], [5.23, 2.38, 3.27], [3.73, 0.12, 4.56], [6.72, 2.81, 5.87], [5.22, 0.57, 7.11], [5.21, 3.28, 8.39], [3.71, 1.02, 9.68], [6.69, 3.74, 10.97], [5.18, 1.44, 12.34], [6.74, 2.93, 14.65], [3.78, 0.36, 15.8], [5.26, 2.59, 17.03], [6.76, 4.85, 18.34], [3.77, 2.15, 19.64], [5.26, 4.39, 20.89], [5.25, 1.68, 22.16], [6.74, 3.94, 23.46], [3.75, 1.21, 24.75], [9.72, 4.62, 2.03], [8.22, 2.38, 3.27], [6.72, 0.12, 4.56], [9.71, 2.81, 5.87], [8.21, 0.57, 7.11], [8.2, 3.28, 8.38], [6.7, 1.02, 9.69], [9.7, 3.75, 10.96], [8.19, 1.46, 12.28], [9.75, 2.95, 14.62], [6.77, 0.33, 15.78], [8.26, 2.6, 17.05], [9.75, 4.85, 18.33], [6.76, 2.15, 19.64], [8.25, 4.4, 20.89], [8.24, 1.67, 22.15], [9.74, 3.94, 23.46], [6.74, 1.21, 24.75], [12.71, 4.62, 2.03], [11.21, 2.38, 3.27], [9.71, 0.12, 4.56], [12.7, 2.81, 5.86], [11.2, 0.57, 7.12], [11.2, 3.28, 8.38], [9.7, 1.03, 9.68], [12.7, 3.74, 10.97], [11.2, 1.46, 12.29], [12.78, 2.92, 14.63], [9.77, 0.38, 15.83], [11.25, 2.6, 17.05], [12.75, 4.85, 18.33], [9.75, 2.16, 19.64], [11.24, 4.39, 20.89], [11.24, 1.68, 22.15], [12.73, 3.94, 23.46], [9.73, 1.21, 24.75], [15.71, 4.62, 2.03], [14.21, 2.38, 3.27], [12.71, 0.12, 4.56], [15.69, 2.82, 5.86], [14.19, 0.57, 7.11], [14.19, 3.28, 8.38], [12.69, 1.02, 9.69], [15.68, 3.75, 10.98], [14.18, 1.41, 12.31], [16.85, 3.14, 14.17], [12.74, 0.33, 15.8], [14.26, 2.59, 17.01], [15.74, 4.84, 18.33], [12.74, 2.15, 19.64], [14.23, 4.39, 20.88], [14.23, 1.68, 22.16], [15.72, 3.94, 23.46], [12.72, 1.21, 24.75]]}, "run_times": ["search for forms and paths on the learned potential PET-MAD (199 atoms): 2,738 s on 16 vCPUs (AMD EPYC).", "r²SCAN relaxations of forms, paths and saddles in the DFT code, 10 runs (199 atoms): 763 to 3,577 s each on 16 vCPUs (AMD EPYC, Intel Xeon).", "search for forms and paths on the learned potential PET-MAD, 6 runs (127 to 199 atoms): 2 to 638 s each on 8 vCPUs (AMD EPYC, Intel Xeon).", "r²SCAN single point, with a search for lower electronic states, in the DFT code, 16 runs (127 to 200 atoms): 32 to 118 s each on one H100.", "PBEsol stresses of the perfect crystal, for its lattice, in the DFT code (2 atoms): 5 s on 16 vCPUs (AMD EPYC).", "PBEsol single point, with a search for lower electronic states, in the DFT code, 7 runs (127 to 200 atoms): 24 to 47 s each on one H100.", "RPBE stresses of the perfect crystal, for its lattice, in the DFT code (2 atoms): 5 s on 16 vCPUs (AMD EPYC).", "RPBE single point, with a search for lower electronic states, in the DFT code, 7 runs (127 to 200 atoms): 19 to 36 s each on one H100.", "r²SCAN relaxations of forms, paths and saddles in the DFT code, 3 runs (127 atoms): 1,631 to 3,340 s each on 8 vCPUs (AMD EPYC, Intel Xeon).", "r²SCAN single point, with a search for lower electronic states, in the DFT code (128 atoms): 316 s on 16 vCPUs (AMD EPYC).", "PBEsol single point, with a search for lower electronic states, in the DFT code (128 atoms): 151 s on 16 vCPUs (AMD EPYC).", "RPBE single point, with a search for lower electronic states, in the DFT code (128 atoms): 141 s on 16 vCPUs (AMD EPYC)."]}